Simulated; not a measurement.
{"material": "I-4 Ni₃P(110) on Pnma SnS(100)", "family": "metals on semiconductors and insulators", "design": {"substrate": "SnS", "film": "Ni3P", "fit": 1}, "method": "One abrupt interface between two stoichiometric slabs in vacuum, at 0 K, with the film strained to the substrate. Indices are on the axes of each space group's standard setting. Each crystal was relaxed beforehand in r²SCAN+rVV10 in VASP. The learned potential PET-MAD ranked its faces and endings, and with D3 chose the arrangement, and but for magnetic metals and some other magnets set the film's thinning and inner displacements and each slab's far face, which DFT holds as they are. r²SCAN+rVV10 in our DFT code (PAW, 480 eV, dipole correction) relaxed up to 6 Å on each side of the interface, and the same atoms of each slab alone, for up to three pairs of endings. The values are those of the pair with the highest work of separation less the cost of its two cuts, which is the potential's less what the bare slabs gain in DFT. Band edges are those of the unstrained bulk crystals in HSE06, plus any spin–orbit shift, lined up by the atoms' potentials in each slab's middle, and followed to the interface along any field there. The spin–orbit shifts of SnS are from r²SCAN in VASP.", "check_against_measurements": {"summary": "The barriers were compared with published measurements on 249 pairs, whatever face was measured and with a pair's two barriers related by its measured gap, and were 0.45 eV off for electrons and 0.53 for holes (root mean square), with the largest misses on wide gaps. Their differences between two substrates under one metal beat predicting none, though for electrons only narrowly without the gaps of over 5 eV, but those between two metals on one substrate didn't: they were 0.44 eV off against 0.38, though 70% of those measured at 0.2 eV or more had the right sign. The works were compared with those of 62 pairs, mostly from liquid drops on ceramics or glass and then raised by 28% (the median by which the solid metals' calculated surface energies exceed their liquids' measured surface tensions), and were 0.76 J/m² too high on average, most of all on nitrides, SiC and diamond, and their differences were worse than predicting none (1.04 against 0.54 J/m²). The dipole is unchecked. Where two metals' barriers were calculated to differ by 0.65 eV or more, the measured difference was typically a third of that, so a ranking of metals is the calculation's, and may not hold in real contacts. The 25 electron barriers that were calculated at 0.6 eV or less, with 1.5 eV or more for holes, were 0.5 eV too low on average. About a fifth of the library was added after this comparison: most of its magnets, ordered alloys and semimetals, every crystal of over 24 atoms, and those with Pr, Nd or a noble gas. Eleven electron barriers with those metals, seven of them Cr's, were then 0.77 eV off, or 0.43 without Cr on BN, which was 2.2 eV too low. Three more were stopped unfinished.", "properties": {"electron barrier": {"bar": "missed, with an error in a change of substrate of 0.63 eV, against a bar of 0.40 and 1.31 for predicting no change", "least_change_taken_as_resolved": "0.65 eV"}, "hole barrier": {"bar": "missed, with an error in a change of substrate of 0.80 eV, against a bar of 0.40 and 1.71 for predicting no change", "least_change_taken_as_resolved": "0.8 eV"}}, "failed": {"a barrier's change between two metals on one substrate": "an error of 0.44 eV, against a bar of 0.40 and 0.38 for predicting no change", "work of separation": "an error in a change of 1.04 J/m², against a bar of 0.45 and 0.54 for predicting no change"}}, "known_limit": "Against measurements of liquid metals on crystals with a gap, this method's works of separation did worse than predicting no change. They are those of ideal, clean faces, and can be many times the measured ones, above all on diamond, SiC and nitrides.", "warnings": ["Nothing tests how far the two crystals would react in time, or whether this interface could be grown. Other faces, endings or oxygen contents can give very different values."], "caution": "Some of these results are doubtful; see the notes after them.", "substrate": {"formula": "SnS", "space_group": "Pnma", "lattice_lengths_A": [11.164, 3.962, 4.426], "face": "(100)", "cells_in_the_ending": 1, "outer_planes_before_relaxing": "Sn, S at 0.3 Å, S at 2.6 Å, Sn at 2.9 Å", "on_the_relaxed_bare_face": "each element's outermost atom lies at a depth of 0.0 Å for Sn and 0.4 Å for S", "hse06_gap_eV": 1.13, "r2scan_rvv10_gap_without_spin_orbit_coupling_eV": 1.05, "spin_orbit_coupling_included": true, "bare_ionisation_energy_eV": 4.7, "bare_electron_affinity_eV": 3.57}, "film": {"formula": "Ni3P", "space_group": "I-4", "lattice_lengths_A": [8.844, 8.844, 4.317], "face": "(110)", "cells_in_the_ending": 1, "outer_planes_before_relaxing": "Ni₂, NiP at 0.4 Å, P at 1.0 Å, Ni at 1.3 Å", "on_the_relaxed_bare_face": "each element's outermost atom lies at a depth of 0.0 Å for Ni and 0.1 Å for P", "note": "The lattice lengths are the unstrained crystal's, and the bare levels the strained film's.", "bare_work_function_eV": 4.85}, "fit": "2 cells of Ni₃P(110) on 3 of SnS(100), with [001] along [001], in 52.6 Å² and 112 atoms; the film is strained by +2.5% and −5.0% in the plane and +1.4% along its normal", "values": {"electron_barrier_eV": 0.41, "hole_barrier_eV": 0.72, "work_of_separation_J_per_m2": 1.17, "shortest_distance_across_A": 2.33, "interface_dipole_eV": 0.87}, "standard_errors": {}, "definitions": {"electron_barrier_eV": "The substrate's conduction edge less the Fermi level.", "hole_barrier_eV": "The Fermi level less the substrate's valence edge.", "work_of_separation_J_per_m2": "The energy to part the interface into two relaxed slabs, with the film still strained.", "shortest_distance_across_A": "The shortest distance between an atom of the substrate and one of the film.", "interface_dipole_eV": "How far joining raises the film's levels against the substrate's, from where a common vacuum level puts them."}, "search": ["the learned potential PET-MAD, with D3's dispersion, relaxed 32 placings, and has a work of separation of 1.27 J/m² for this one", "SnS ends, before relaxing and in one cell of its face, in Sn, S at 0.3 Å, S at 2.6 Å, Sn at 2.9 Å", "Ni₃P ends, before relaxing and in one cell of its face, in Ni₂, NiP at 0.4 Å, P at 1.0 Å, Ni at 1.3 Å"], "other_endings": [], "bonding": "shortest distance across 2.33 Å (Ni–S, the film's atom first); contacts within 1.17 times their covalent radii and 0.7 Å of both atoms' shortest: Ni–S 3.8 per nm² at 2.33–2.41 Å, Ni–Sn 5.7 per nm² at 2.48–2.54 Å", "structure": {"cell_A": [[0.0, 4.426, 0.0], [-11.887, 0.0, 0.0], [0.0, 0.0, 46.08]], "symbols": "Sn S S Sn Sn S S Sn Sn S S Sn Sn S S Sn Sn S S Sn Sn S S Sn Sn S S Sn Sn S S Sn Sn S S Sn Sn S S Sn Sn S S Sn Sn S S Sn Ni Ni P Ni P Ni Ni Ni Ni Ni Ni P Ni P Ni Ni Ni Ni P Ni P Ni Ni Ni Ni Ni Ni P Ni P Ni Ni Ni Ni P Ni P Ni Ni Ni Ni Ni Ni P Ni P Ni Ni Ni Ni P Ni P Ni Ni Ni Ni Ni Ni P Ni P Ni Ni", "substrate_atoms": 48, "positions_from_the_learned_potential_A": [[-4.96, 3.97, 6.55], [-6.94, 2.23, 6.91], [-4.96, 0.01, 9.11], [-6.94, 1.74, 9.46], [-4.95, 2.77, 12.16], [-6.93, 0.07, 12.5], [-4.95, 2.28, 14.75], [-6.93, 0.56, 15.09], [-4.95, 3.87, 17.74], [-6.93, 2.14, 18.09], [-4.95, 4.36, 20.33], [-6.93, 1.66, 20.68], [-4.97, 2.76, 23.3], [-6.94, 0.07, 23.58], [-4.93, 2.36, 25.96], [-6.87, 0.56, 26.19], [-1.0, 3.97, 6.55], [-2.98, 2.23, 6.91], [-1.0, 0.01, 9.11], [-2.98, 1.74, 9.46], [-0.99, 2.77, 12.16], [-2.97, 0.07, 12.5], [-0.99, 2.28, 14.75], [-2.97, 0.56, 15.09], [-0.99, 3.87, 17.74], [-2.97, 2.14, 18.09], [-0.99, 4.36, 20.33], [-2.97, 1.66, 20.68], [-0.95, 2.76, 23.3], [-2.95, 0.06, 23.59], [-0.97, 2.31, 25.99], [-2.97, 0.56, 26.13], [-8.92, 3.97, 6.55], [-10.9, 2.23, 6.91], [-8.92, 0.01, 9.11], [-10.91, 1.74, 9.46], [-8.91, 2.77, 12.16], [-10.9, 0.07, 12.5], [-8.91, 2.28, 14.75], [-10.9, 0.56, 15.09], [-8.91, 3.87, 17.74], [-10.9, 2.14, 18.09], [-8.91, 4.36, 20.33], [-10.9, 1.66, 20.68], [-8.92, 2.77, 23.34], [-10.9, 0.06, 23.65], [-8.94, 2.24, 26.0], [-10.96, 0.49, 26.28], [-5.28, 4.27, 39.53], [-7.54, 3.24, 39.37], [-5.82, 2.02, 39.36], [-9.66, 4.42, 39.14], [-9.23, 2.13, 38.74], [-7.4, 0.93, 38.36], [-4.96, 0.97, 37.41], [-6.09, 3.21, 37.34], [-8.42, 3.22, 36.93], [-9.53, 0.99, 36.82], [-7.07, 0.9, 35.96], [-5.24, 2.17, 35.65], [-4.89, 0.02, 35.05], [-8.67, 1.99, 35.04], [-6.92, 3.2, 34.71], [-9.2, 4.19, 34.68], [-5.27, 1.98, 33.33], [-7.53, 0.97, 33.34], [-5.79, 4.2, 32.96], [-9.57, 2.22, 32.94], [-9.22, 4.38, 32.37], [-7.41, 3.11, 32.07], [-4.91, 3.18, 31.16], [-6.05, 0.99, 31.09], [-8.38, 1.06, 30.71], [-9.52, 3.19, 30.57], [-6.98, 3.11, 29.7], [-5.17, 4.35, 29.29], [-4.76, 2.24, 28.62], [-8.61, 4.26, 28.87], [-6.89, 0.99, 28.66], [-9.16, 2.14, 28.34], [-11.22, 2.06, 39.53], [-1.6, 1.02, 39.37], [-11.77, 4.24, 39.36], [-3.72, 2.2, 39.14], [-3.29, 4.34, 38.74], [-1.46, 3.14, 38.36], [-10.91, 3.18, 37.41], [-0.14, 1.0, 37.34], [-2.47, 1.01, 36.93], [-3.59, 3.21, 36.82], [-1.12, 3.11, 35.96], [-11.19, 4.39, 35.65], [-10.84, 2.23, 35.05], [-2.72, 4.21, 35.04], [-0.98, 0.99, 34.71], [-3.26, 1.97, 34.68], [-11.21, 4.2, 33.32], [-1.58, 3.2, 33.33], [-11.73, 1.99, 32.95], [-3.62, 0.02, 32.95], [-3.27, 2.18, 32.39], [-1.46, 0.92, 32.04], [-10.87, 0.97, 31.15], [-0.1, 3.21, 31.05], [-2.41, 3.29, 30.72], [-3.58, 1.02, 30.58], [-1.04, 0.86, 29.63], [-11.17, 2.17, 29.27], [-10.73, 0.0, 28.73], [-2.64, 2.11, 28.88], [-0.91, 3.14, 28.17], [-3.16, 4.32, 28.49]], "relaxed_positions_A": [[-4.96, 3.97, 6.55], [-6.94, 2.23, 6.91], [-4.96, 0.01, 9.11], [-6.94, 1.74, 9.46], [-4.95, 2.77, 12.16], [-6.93, 0.07, 12.5], [-4.95, 2.28, 14.75], [-6.93, 0.56, 15.09], [-4.95, 3.87, 17.74], [-6.93, 2.14, 18.09], [-4.95, 4.36, 20.33], [-6.93, 1.66, 20.68], [-4.98, 2.82, 23.26], [-6.95, 0.09, 23.56], [-4.95, 2.39, 25.87], [-6.88, 0.63, 26.2], [-1.0, 3.97, 6.55], [-2.98, 2.23, 6.91], [-1.0, 0.01, 9.11], [-2.98, 1.74, 9.46], [-0.99, 2.77, 12.16], [-2.97, 0.07, 12.5], [-0.99, 2.28, 14.75], [-2.97, 0.56, 15.09], [-0.99, 3.87, 17.74], [-2.97, 2.14, 18.09], [-0.99, 4.36, 20.33], [-2.97, 1.66, 20.68], [-0.95, 2.79, 23.29], [-2.95, 0.09, 23.61], [-0.98, 2.3, 25.97], [-3.01, 0.6, 26.14], [-8.92, 3.97, 6.55], [-10.9, 2.23, 6.91], [-8.92, 0.01, 9.11], [-10.91, 1.74, 9.46], [-8.91, 2.77, 12.16], [-10.9, 0.07, 12.5], [-8.91, 2.28, 14.75], [-10.9, 0.56, 15.09], [-8.91, 3.87, 17.74], [-10.9, 2.14, 18.09], [-8.91, 4.36, 20.33], [-10.9, 1.66, 20.68], [-8.94, 2.81, 23.32], [-10.91, 0.09, 23.64], [-8.96, 2.27, 25.99], [-10.96, 0.47, 26.31], [-5.27, 4.29, 39.6], [-7.54, 3.25, 39.43], [-5.82, 2.04, 39.43], [-9.65, 4.43, 39.2], [-9.22, 2.14, 38.81], [-7.4, 0.94, 38.42], [-4.96, 0.98, 37.48], [-6.08, 3.23, 37.41], [-8.41, 3.24, 37.0], [-9.52, 1.01, 36.89], [-7.06, 0.92, 36.02], [-5.24, 2.19, 35.71], [-4.89, 0.04, 35.12], [-8.66, 2.01, 35.1], [-6.92, 3.22, 34.78], [-9.2, 4.2, 34.74], [-5.27, 1.99, 33.39], [-7.54, 0.99, 33.38], [-5.79, 4.22, 33.0], [-9.58, 2.23, 32.99], [-9.22, 4.38, 32.41], [-7.39, 3.11, 32.1], [-4.91, 3.19, 31.22], [-6.03, 1.0, 31.12], [-8.37, 1.03, 30.74], [-9.5, 3.17, 30.6], [-6.98, 3.08, 29.71], [-5.16, 4.33, 29.33], [-4.76, 2.21, 28.74], [-8.61, 4.25, 28.89], [-6.88, 0.97, 28.69], [-9.16, 2.13, 28.39], [-11.22, 2.07, 39.6], [-1.59, 1.04, 39.43], [-11.76, 4.25, 39.43], [-3.71, 2.22, 39.2], [-3.28, 4.36, 38.81], [-1.45, 3.16, 38.42], [-10.9, 3.2, 37.48], [-0.14, 1.02, 37.41], [-2.47, 1.02, 37.0], [-3.58, 3.22, 36.89], [-1.12, 3.13, 36.02], [-11.18, 4.4, 35.71], [-10.83, 2.25, 35.12], [-2.72, 4.22, 35.1], [-0.97, 1.0, 34.78], [-3.25, 1.99, 34.74], [-11.21, 4.22, 33.38], [-1.59, 3.21, 33.37], [-11.74, 2.01, 32.99], [-3.63, 0.04, 33.0], [-3.26, 2.18, 32.42], [-1.44, 0.92, 32.07], [-10.87, 0.98, 31.2], [-0.09, 3.22, 31.08], [-2.4, 3.28, 30.76], [-3.56, 1.01, 30.61], [-1.04, 0.83, 29.66], [-11.18, 2.16, 29.3], [-10.74, -0.0, 28.8], [-2.62, 2.12, 28.91], [-0.89, 3.11, 28.16], [-3.14, 4.32, 28.51]], "largest_force_eV_per_A": 0.026}, "notes_on_the_results": {"warnings": ["The comparison with measurements had no search of the whole zone, and took every spin–orbit shift from r²SCAN, so it doesn't test how the edges of SnS are found here."]}, "run_times": ["structure search with the learned potential PET-MAD and D3 (112 atoms): 159 s on 16 vCPUs (Intel Xeon).", "r²SCAN+rVV10 potentials and edges of a bulk crystal in our DFT code (8 atoms): 8 s on 16 vCPUs (Intel Xeon).", "HSE06 band edges of a bulk crystal in our DFT code (8 atoms): 20 s on 16 vCPUs (Intel Xeon).", "r²SCAN+rVV10 relaxation of a slab in our DFT code, 3 runs (48 to 112 atoms): 40 to 453 s each on 16 vCPUs (AMD EPYC).", "r²SCAN+rVV10 single point of a slab in our DFT code, 3 runs (48 to 112 atoms): 60 to 660 s each on 16 vCPUs (AMD EPYC, Intel Xeon).", "HSE06 band edges of SnS, at listed points and over the zone, in our DFT code (8 atoms): 13 s on 16 vCPUs (AMD EPYC)."]}